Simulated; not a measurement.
{"formula": "Bi4CrS7", "space_group": "C2/m", "property": "lattice thermal conductivity", "of": {"temperature_K": 300}, "method": {"name": "harmonic phonons by finite displacements in r²SCAN", "program": "Our DFT code for the forces and phonopy 4.13 for the interpolation, with our own scripts for the force constants and sums", "known_error": "In our tests of r²SCAN, 11 of 136 crystals with a measured structure had an imaginary mode, and in 7 crystals whose lowest mode was at 20i to 73i cm⁻¹, VASP's lay within 9 cm⁻¹ of it."}, "notes": ["The electrons are smeared by 0.15 eV, which weakens any anomaly that comes from the Fermi surface.", "The k-points can move a metal's low modes far: in our tests a denser mesh raised one by half in one metal, and made a large imaginary one real in another.", "Wavevectors q are in the reciprocal axes of the conventional cell.", "The vibrations are calculated without spin–orbit coupling, which can shift them with such heavy atoms.", "The remaining notes are on the crystal's structure and ground state.", "r²SCAN can give a metal moments that are too large, or that the real one lacks, and can choose the wrong order."], "caution": "Some of these results are doubtful; see the notes after them.", "values": {"conductivity_W_per_m_K": null}, "structure": {"cell": {"a": 12.795, "b": 3.982, "c": 11.932, "beta": 104.35}, "sites": [["Bi", "4i", 0.1202, 0, 0.4232], ["Bi", "4i", 0.3169, 0, 0.1583], ["Cr", "2a", 0, 0, 0], ["S", "2d", 0, 0.5, 0.5], ["S", "4i", 0.0323, 0, 0.8092], ["S", "4i", 0.2537, 0, 0.6394], ["S", "4i", 0.3548, 0, 0.9523]], "relaxed_in": "r²SCAN", "starting_structure": "a guess, made by putting other elements into another crystal's structure, and relaxing or resizing it with learned potentials"}, "ground_state": {"method": "r²SCAN", "program": "our DFT code", "energy_above_hull_meV_per_atom": 55, "magnetic_order": "ferromagnetic", "kind_of_order_is_decided_in_this_method": false}, "notes_on_the_results": {"notes": ["No conductivity was calculated, since the Boltzmann equation needs every phonon to be real.", "The imaginary modes weren't calculated again with more k-points, although too few can make one where the bands are steep.", "There are imaginary modes at 6 of the 6 wavevectors that were calculated. The lowest calculated mode is 145i cm⁻¹ at the zone-boundary point q = (1, 0, 0). It has 98% of its kinetic energy on S, and moves the atoms mostly along b. S moves furthest. So in r²SCAN the crystal would distort at 0 K, but that functional can invent such a mode in a magnetic metal. In our test it gave a stable ferromagnet (hcp Co) a mode of about 250i cm⁻¹ in two codes, where PBEsol has a real one at 266 cm⁻¹.", "The remaining notes are on the crystal's structure and ground state.", "The magnetic order is undecided, since the lowest states are too close to rank with confidence.", "The ground state's bands, in r²SCAN, touch or overlap only slightly, and that functional can close a real gap.", "Spin–orbit coupling takes the ground state's density of states at the Fermi level from 0.03 to 0.10 per eV per atom."]}, "run_times": {"this_property": ["Our DFT code, r²SCAN single point, 106 runs (spin-polarised): from 37 s (12 atoms, 256 k-points) to 2.4 min (24 atoms, 128 k-points) on 16 vCPUs, summing to 2.8 h.", "phonopy, phonon spectrum and thermal properties from given force constants (12 atoms): 2 s on 4 vCPUs (Intel Xeon).", "phonopy, phonon density of states from given force constants (12 atoms): 2 s on 4 vCPUs (Intel Xeon).", "Together these used 44 vCPU-hours."]}}